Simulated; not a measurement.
{"series": "Adsorption of water and the alcohols, ROH, on GaN(10-10), with one OH on each top Ga and one H on each top N", "what_changes": "the group R", "about": "These values are gathered from the members' own records, and the series may have further members that aren't given here. A pair of members is compared in the methods that have both. The methods disagree on it if two put it in opposite orders, each by more than any stated margin, and it's otherwise too close to tell if one is within that margin. Signs are counted likewise. A percentage is null where the mean size is within the margin. Agreement between methods doesn't show that they're right.", "quantities": [{"quantity": "adsorption energy, in eV", "methods_and_checks": ["Plane-wave PAW DFT, with one adsorbate in a periodic slab's cell. A learned potential proposed the poses, r²SCAN+rVV10 relaxed the best, and the other functionals took its lowest structure, which they relaxed again on metals and left as it was elsewhere, so another form may be lower in them. Each value is for the lowest structure found in which the adsorbate stays whole, counted from the clean slab and the free adsorbate, and is negative for binding. A member that reacted in every start, or in effect in its lowest structure, is missing. Reactions weren't searched for and no barrier was calculated, so a member with no remark on a lower product may be only metastable too. Members can also differ in their cell, as each one's coverage shows, and unlike surfaces in their slab's thickness and in how fully they're ended."], "members": [{"member": "H2O", "note": "1.0 per nm²; hydrogen-bonded; its class is unchecked against measurements", "r²SCAN+rVV10": -0.68, "rev-vdW-DF2": -0.61, "RPBE-D3": -0.53, "HSE06-D3": -0.62, "ωB97M-V": -0.63}, {"member": "MeOH", "note": "1.0 per nm²; hydrogen-bonded; its class is unchecked against measurements", "r²SCAN+rVV10": -0.76, "rev-vdW-DF2": -0.7, "RPBE-D3": -0.63, "HSE06-D3": -0.72, "ωB97M-V": -0.72}, {"member": "EtOH", "note": "1.0 per nm²; hydrogen-bonded; its class is unchecked against measurements", "r²SCAN+rVV10": -0.81, "rev-vdW-DF2": -0.73, "RPBE-D3": -0.66, "HSE06-D3": -0.79, "ωB97M-V": -0.76}], "agreement": {"margin": 0.05, "all methods": {"on_each_member's_sign": {"agree": 3, "disagree": 0}, "on_each_pair's_order": {"agree": 2, "disagree": 0, "too_close_to_tell": 1}}, "rev-vdW-DF2 against r²SCAN+rVV10": {"on_each_member's_sign": {"agree": 3, "disagree": 0}, "on_each_pair's_order": {"agree": 2, "disagree": 0, "too_close_to_tell": 1}, "mean_difference": 0.07, "mean_absolute_difference_as_percent_of_the_mean_size": 9.3, "mean_absolute_difference_in_changes_between_members_as_percent_of_their_mean_size": 15.4}, "RPBE-D3 against r²SCAN+rVV10": {"on_each_member's_sign": {"agree": 3, "disagree": 0}, "on_each_pair's_order": {"agree": 2, "disagree": 0, "too_close_to_tell": 1}, "mean_difference": 0.143, "mean_absolute_difference_as_percent_of_the_mean_size": 19.1, "mean_absolute_difference_in_changes_between_members_as_percent_of_their_mean_size": 15.4}, "HSE06-D3 against r²SCAN+rVV10": {"on_each_member's_sign": {"agree": 3, "disagree": 0}, "on_each_pair's_order": {"agree": 2, "disagree": 0, "too_close_to_tell": 1}, "mean_difference": 0.04, "mean_absolute_difference_as_percent_of_the_mean_size": 5.3, "mean_absolute_difference_in_changes_between_members_as_percent_of_their_mean_size": 30.8}, "ωB97M-V against r²SCAN+rVV10": {"on_each_member's_sign": {"agree": 3, "disagree": 0}, "on_each_pair's_order": {"agree": 2, "disagree": 0, "too_close_to_tell": 1}, "mean_difference": 0.0467, "mean_absolute_difference_as_percent_of_the_mean_size": 6.2, "mean_absolute_difference_in_changes_between_members_as_percent_of_their_mean_size": 7.7}}}]}